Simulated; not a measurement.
{"series": "Paramagnetic pairs with Sn on a site of Ge in germanium, at the charge 0", "what_changes": "its partner (a small v is a vacancy)", "about": "These values are gathered from the members' own records, and the series may have further members that aren't given here. A pair of members is compared in the methods that have both. The methods disagree on it if two put it in opposite orders, each by more than any stated margin, and it's otherwise too close to tell if one is within that margin. Signs are counted likewise. A percentage is null where the mean size is within the margin. Agreement between methods doesn't show that they're right.", "quantities": [{"quantity": "the principal hyperfine coupling of ⁷³Ge, for the shell and along the axis where it's largest in HSE06, in MHz", "methods_and_checks": ["These are calculated by DFT in VASP, in HSE06, a dielectric-dependent PBE0, r²SCAN and PBEsol, all at HSE06's static structure, with no spin–orbit coupling. Even in the hybrids, a small isotropic part can be off by tens of per cent or more for that reason, as each record's tests on radicals show. Each cell has one k-point. For the same spin density a coupling goes as 1/S. Against measured couplings, HSE06's median error in size was 7% for nuclei other than transition-metal guests' own, which passed our check, and 39% for those, which missed it: d³ and d⁵ ions were too small, and the d⁷ and d⁸ ions of Co, Ni and Cu too large."], "members": [{"member": "H_i, S = 1/2", "note": "its one k-point may be rough; never the lowest charge. In PBEsol this coupling differs between the one k-point and a mesh by 19% of the larger.", "HSE06": -29.4, "DD-PBE0": -27.5, "r²SCAN": -29.2}, {"member": "N_Ge, S = 1/2", "note": "its one k-point may be rough; its spin is spread widely. In PBEsol this coupling differs between the one k-point and a mesh by 23% of the larger.", "HSE06": -62.4, "DD-PBE0": -54.5, "r²SCAN": -62.2, "PBEsol": -48.0}]}]}